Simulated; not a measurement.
{"formula": "IrPd5", "space_group": "Cmmm", "property": "magnetic ordering temperature, exchange couplings and magnons", "method": {"name": "r²SCAN linear response, with a classical Monte Carlo", "program": "The DFT code and UppASD 6.0.2"}, "notes": ["The spins are turned slightly, with all the electrons free to relax, and the energy is mapped on E = −Σ J e·e over pairs of unit vectors, so a positive J favours parallel spins.", "The Curie–Weiss temperature is much rougher than an ordering temperature, and can have the wrong sign where couplings compete.", "A coupling's neighbours are the number of such pairs that an atom of its first site has, on average.", "An element's sites are numbered as they come in the structure.", "The values leave out spin–orbit coupling.", "The remaining notes are on the crystal's structure and ground state.", "The magnetic orders were compared without spin–orbit coupling, which is strong on Ir, and can change which is lowest."], "caution": "Some of these results are doubtful; see the notes after them.", "structure": {"cell": {"a": 3.913, "b": 11.666, "c": 3.886}, "sites": [["Ir", "2a", 0, 0, 0], ["Pd", "2c", 0.5, 0, 0.5], ["Pd", "4i", 0, 0.3355, 0], ["Pd", "4j", 0, 0.164, 0.5]], "relaxed_in": "r²SCAN", "starting_structure": "a guess, made by putting other elements into a known structure and scaling its cell"}, "values": {"curie_temperature_K": 99, "mean_field_temperature_K": 138, "curie_weiss_temperature_K": 83, "model_keeps_the_order": true, "magnon_bandwidth_meV": 393, "mean_spins_with_what_they_induce_μB": {"Ir": 0.76, "Pd1": 0.17, "Pd3": 0.28}, "chief_couplings": [{"pair": "Ir–Pd3", "distance_Å": 2.73, "neighbours": 4, "J_meV": 6.97}, {"pair": "Ir–Pd3", "distance_Å": 4.77, "neighbours": 8, "J_meV": 0.83}, {"pair": "Ir–Pd3", "distance_Å": 4.79, "neighbours": 8, "J_meV": 0.81}, {"pair": "Pd1–Pd3", "distance_Å": 2.74, "neighbours": 4, "J_meV": 1.22}, {"pair": "Ir–Pd1", "distance_Å": 2.76, "neighbours": 4, "J_meV": 5.02}, {"pair": "Pd3–Pd3", "distance_Å": 2.8, "neighbours": 2, "J_meV": 2.88}, {"pair": "Pd3–Pd3", "distance_Å": 3.83, "neighbours": 1, "J_meV": -0.95}, {"pair": "Ir–Ir", "distance_Å": 3.89, "neighbours": 2, "J_meV": -2.56}, {"pair": "Ir–Ir", "distance_Å": 8.27, "neighbours": 4, "J_meV": -1.38}]}, "ground_state": {"method": "r²SCAN", "program": "dft", "energy_above_hull_meV_per_atom": 100, "magnetic_order": "ferromagnetic", "kind_of_order_is_decided_in_this_method": false}, "notes_on_the_results": {"notes": ["In this calculation it is a metal. The moment on Pd2 (0.17 μB) counts as induced, and not as a spin. Induced moments are by Hirshfeld's partitioning.", "All of one atom's couplings add up to: Ir +42.1, Pd1 +25.2, Pd3 +36.4 meV. The model fades them out between 12 and 24 Å, and each sum is of the faded ones, though the chief couplings are given whole. Couplings that aren't listed change these sums markedly.", "In the model this order is stable against every small turn, so no spiral, canting or other order lies lower. But the DFT code, with all the couplings that its k-mesh gives and none faded out, warned that the order is unstable. So it is doubtful that the order holds, though the model keeps it.", "Moments this small change their size as they turn, which the model leaves out, so the temperatures may be wrong by a factor of two or more. Couplings that oppose this order cancel 35% of those that favour it. The Monte Carlo's figure is sensitive to errors in that share.", "The magnons are from linear spin-wave theory without anisotropy, and the stiffness D of ħω = Dq² is 105 meV Å², the geometric mean of three principal values that run from 69 to 130. That is an exchange stiffness A of 0.71 pJ/m. But the long waves depend too much on distant couplings for that to be given as a value. The higher magnons would be broadened by the electrons' spin flips. The model holds these small moments at a fixed size, so its magnons may be far off.", "The response is on a k-mesh of 972 points, with a smearing of 0.1 eV.", "A metal's distant couplings converge slowly. In our test on 142 metals of up to 16 atoms, by the force theorem, a k-mesh 1.5 times as fine, with the couplings faded out by 36 Å, changed the mean-field temperature by a median 1%. It changed those stiffnesses and magnon speeds that we would give as values by a median 3%, and one in ten by over 14%, and it reversed the order's stability against small turns in 9 of the metals.", "The remaining notes are on the crystal's structure and ground state.", "The magnetic order is undecided, since the lowest states are too close to rank with confidence. DFT often gives a metal weak moments that the real one lacks, so this one's may not be real.", "Spin–orbit coupling takes the ground state's largest spin moment from 0.62 to 0.22 μB."]}, "run_times": {"this_property": ["r²SCAN single point (6 atoms, 200 k-points, spin-polarised, light settings): 8 s on 4 vCPUs (AMD EPYC).", "r²SCAN single point with exchange couplings (6 atoms, 972 k-points, spin-polarised): 14 min on 4 vCPUs (Intel Xeon).", "UppASD, classical Heisenberg Monte Carlo temperature scan with the model's ground state and spin waves (4 spins and 5,280 couplings per cell, supercells of some thousands of spins): 8.5 min on 4 vCPUs (AMD EPYC).", "Together these used 89 vCPU-minutes."]}}